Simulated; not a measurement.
{"film": "amorphous In₂O₃ (in cells of 150 atoms)", "defect": "an oxygen vacancy", "series": "Oxygen vacancies in amorphous In₂O₃ (in cells of 150 atoms), from site to site", "method": "Plane-wave PAW DFT in our DFT code, at the one k-point (¼, ¼, ¼) and at the film's own fixed lattice. r²SCAN found the structures, with the middle of a smooth cutoff at 330 eV in the searches and then at 540 eV. HSE06, DD-PBE0 and HISS are single points at those structures, at 510 eV. DD-PBE0 has 1/ε∞ = 0.238 of exact exchange, by the film's calculated ε∞, and HISS is a double range-separated hybrid. An even number of electrons was relaxed without spin, and then tested for a lower magnetic state in r²SCAN, but in the hybrids only at saddles with a narrow gap. \"HSE06, relaxed\" is no single point, but has each structure converged again in HSE06. At each charge DFT relaxed starting structures about the site, and for a full shell that stayed there a learned potential proposed more. The lowest form at the site was taken, which needn't be the lowest in the cell. Where hops were searched, it then settled, step by step, into any lower minimum that it reaches with its electrons kept, either over less than 0.2 eV or, if that minimum is no hop away, by a way no higher than its lowest hop. Values are for the settled form unless they say otherwise. A vacancy lies at that O site of the perfect film which is left over when all O are matched to those by the least movement, so it can move while trapped electrons stay on some of the same metals. An ionised one often settles at another site, and its main level then includes that move. Annealing, which wasn't done, would let an ionised one find lower sites and the glass close up further about it, and so raise its levels. Where no other start held two electrons, some moved metals or an O by 1 to 3 Å to make room for them, and how fast such a form arises is unknown. A hop moves an O or H by over 1.5 Å to another site, or changes what an H is bonded to. It keeps any trapped electrons at every minimum and saddle on its way, and in r²SCAN has a barrier back of at least 0.15 eV. Its barrier is r²SCAN's highest saddle over the start, with no zero-point energy or correction for images. Where it has several, those within 0.1 eV of that one were tested too, and some lower ones, as where its prefactor is large. Its rate adds the waiting time over any of them that lengthens the wait by a quarter or more in some method. An untested one may still be the slowest. A rate is along that one way, and counts no time in any minimum but the start. A hop's end may fall further. A single hop may be undone, so these aren't the activation energies of diffusion. Climbing-image nudged elastic bands (NEBs) ran towards the likeliest neighbouring minima. A saddle was sought at each hump, and any that converged was relaxed down both sides, until saddles, or NEBs with no hump, joined the two ends, or a few rounds had run. The lowest hops found are given, with each sort of end in turn. Rates are from harmonic transition-state theory with quantum modes and no thermal expansion, times Skodje and Truhlar's tunnelling factor for a parabolic barrier. A prefactor is one saddle's rate divided by exp(−barrier/kT), so it includes the zero-point energy, which the barrier leaves out. Every method's rate has r²SCAN's prefactor, in which any other mode within 15 cm⁻¹ of zero counts as 15. The modes are the whole cell's, at the lower cutoff. Structures and charges are r²SCAN's. A metal counts as bonded to O and to H within 2.65 and 2.45 Å for In. A bond to O is broken or made if it passes that by 0.15 Å on both sides. Coordinates are in Å from the O, the vacant site, the H or the middle of two H.", "film's_making": "The film is modelled by 6 cubic and periodic cells of 150 atoms, with no surface and no hydrogen of their own. They're fully oxidised (In at +3), so no cation dopes them, and they have no carriers. A learned potential cooled each from a melt, at 30 K/ps from 1,900 to 700 K, at no pressure. 6 more of this film's cells were dropped for beginning to crystallise. r²SCAN relaxed the cells to zero pressure, though a cube keeps a shear stress, mostly of 1 to 2 GPa, and aged them: it put a vacancy (neutral, and +2) or a proton at each O, or a hydride beside each metal atom, relaxed, undid that and relaxed again, and kept forms that were over 0.04 eV lower with no O–O or metal–metal bond. A wider search can still find lower ones. A sputtered or ALD film isn't made so, and its structure may differ.", "known_errors": "A random sample of defects was repeated, across some tens of amorphous oxides of In or Sn with various other cations. At the same structures, 55 r²SCAN barriers differed in VASP by 0.04 eV (root mean square; 5% of their mean). Against the RPA at the same structures, 227 barriers differed by 14% of their mean in r²SCAN, 8% in HSE06, 7% in DD-PBE0 and 18% in HISS (root mean squares). On average r²SCAN's were 7% lower, and HISS's 7% higher. The following tests are of the same methods in amorphous In–Ga–Zn oxides, and not in this film. At 34 sites r²SCAN's search was repeated with twice the effort and another seed. Of their 50 lowest barriers, 37 stayed within 0.05 eV. The rest moved by a median of 24%, and three several-fold, mostly as the defect began in another form. At the full cutoff and with opposite finite differences, 12 hops' r²SCAN prefactors moved by 0.08 of a decade (root mean square; 20%), but the harmonic approximation itself wasn't tested. Converged again in cells eight times as large, in r²SCAN at the lower cutoff, 61 barriers moved by 0.10 eV (root mean square; 12% of their mean), and most where the defect rearranges the film widely. Nine more had saddles whose filled level lay over r²SCAN's conduction edge or within 0.3 eV of it, and at least four of those ionised. Even with their electrons kept at the defect, the nine fell by 25% on average (17% in HSE06 at those structures), and two by over 75%. ", "lab_check": "Nothing that this method gives for defects in this film has been checked against measurements. Against six measured amorphous oxides with Sn or Mg, HSE06's gaps were on average 31% too narrow, and HISS's and DD-PBE0's 12 and 15% off (root mean squares). What follows is of the same method in oxides of In, Ga and Zn alone. We found no measured barrier or rate that is known to be this defect's, so these values are unchecked. Models of films' anneals and transistors' drift that were built on like calculations have missed their tests against measurements.", "cell": {"atoms": "In60 O90", "side_Å": 12.55, "film's_density_g/cm³": 7.01}, "site": "cell 3, site 67 (In4), an O that was chosen at random, apart from its cell's others", "charges": [{"charge": "+2", "start": {"vacant_O_site_in_the_perfect_film,_which_isn't_the_chosen_one": {"its_metals_(and_how_many_O_each_has)": "In at 2.10 Å (6 O), In at 2.14 Å (6 O), In at 2.16 Å (6 O)", "Bader_charge_e": -1.29, "electron's_potential_energy_over_the_mean_at_O_eV": 0.68}}, "search": "11 relaxations at neighbouring places, 19 NEBs and 21 saddles", "hops": [{"hop": "the vacancy moves", "saddles_on_the_way": 2, "film's_change": {"furthest_move": "O by 1.96 Å", "move_over_0.5_Å": "5 O and 1 In", "bonds_broken": "4 In–O", "bonds_made": "5 In–O"}, "saddle": {"its_unstable_mode_moves_most": "O", "moving_O's_metals": "In at 2.03 Å (5 O), In at 2.03 Å (5 O)", "atoms_within_3.5_Å_of_the_moving_O_xyz": "O 0.00 0.00 0.00; In -1.63 -0.80 0.90; In 1.51 -0.44 -1.30; In 0.38 2.57 -0.66; O 2.15 1.50 -0.71; O -0.72 2.50 1.14; In 1.50 -0.82 2.32; O -0.47 -1.27 2.67; O -1.45 -2.85 0.54; O -2.83 -1.13 -1.12; O 1.20 -2.62 -1.56; O 0.92 0.18 -3.19; In -2.38 0.55 -2.33; O -1.13 2.26 -2.27; O -3.05 0.53 1.61", "imaginary_wavenumber_cm⁻¹": 149}, "end": {"metals_about_the_emptied_site": "In4"}, "end_over_the_start_eV": {"r²SCAN": 0.72, "HSE06": 0.7, "DD-PBE0": 0.7, "HISS": 0.76, "HSE06, relaxed": 0.69}, "barrier_eV": {"r²SCAN": 1.13, "HSE06": 1.14, "DD-PBE0": 1.14, "HISS": 1.23, "HSE06, relaxed": 1.14}, "barrier's_range_across_methods": {"eV": 0.1, "percent_of_their_mean": 8}, "repeats": [{"method": "Exact exchange with RPA correlation in our DFT code, on r²SCAN's orbitals, with a screening cutoff of 200 eV and at the same k-point and structures. The program warns of so coarse a mesh, but in one InGaZnO₄ cell a 2×2×2 one moved a level and two barriers by under 0.01 eV (about 1% of a barrier).", "barrier_eV": 1.17}], "zero-point_change_eV": -0.01, "rates": {"100 °C": {"prefactor_THz": 4.3, "log10_of_the_rate_per_second": {"r²SCAN": -2.7, "HSE06": -2.7, "DD-PBE0": -2.7, "HISS": -4.0, "HSE06, relaxed": -2.7}, "range_in_decades": 1.3}, "250 °C": {"prefactor_THz": 4.3, "log10_of_the_rate_per_second": {"r²SCAN": 1.7, "HSE06": 1.7, "DD-PBE0": 1.7, "HISS": 0.8, "HSE06, relaxed": 1.7}, "range_in_decades": 0.9}, "400 °C": {"prefactor_THz": 4.2, "log10_of_the_rate_per_second": {"r²SCAN": 4.2, "HSE06": 4.1, "DD-PBE0": 4.1, "HISS": 3.4, "HSE06, relaxed": 4.1}, "range_in_decades": 0.7}}}, {"hop": "the vacancy moves", "saddles_on_the_way": 1, "film's_change": {"furthest_move": "O by 1.73 Å", "move_over_0.5_Å": "1 O and 2 In", "bonds_broken": "2 In–O", "bonds_made": "2 In–O"}, "saddle": {"its_unstable_mode_moves_most": "O", "moving_O's_metals": "In at 1.99 Å (5 O), In at 2.03 Å (6 O)", "atoms_within_3.5_Å_of_the_moving_O_xyz": "O 0.00 0.00 0.00; In -0.09 -1.37 1.44; In -0.04 0.81 -1.85; In 2.79 -0.25 -0.37; O 1.78 -0.42 -2.23; O 2.01 -1.78 1.19; O 0.79 0.18 2.85; O -2.06 1.48 -1.59; O -1.05 -2.87 0.14; In -3.21 0.31 -0.15; O 0.92 2.66 -1.66; O -0.78 -0.62 -3.20; In -1.56 -2.22 -2.14", "imaginary_wavenumber_cm⁻¹": 180}, "end": {"metals_about_the_emptied_site": "In4"}, "end_over_the_start_eV": {"r²SCAN": 0.94, "HSE06": 0.9, "DD-PBE0": 0.91, "HISS": 0.9, "HSE06, relaxed": 0.88}, "barrier_eV": {"r²SCAN": 1.25, "HSE06": 1.25, "DD-PBE0": 1.25, "HISS": 1.28, "HSE06, relaxed": 1.24}, "barrier's_range_across_methods": {"eV": 0.04, "percent_of_their_mean": 4}, "zero-point_change_eV": -0.01, "rates": {"100 °C": {"prefactor_THz": 27.0, "log10_of_the_rate_per_second": {"r²SCAN": -3.5, "HSE06": -3.5, "DD-PBE0": -3.5, "HISS": -3.9, "HSE06, relaxed": -3.3}, "range_in_decades": 0.6}, "250 °C": {"prefactor_THz": 28.0, "log10_of_the_rate_per_second": {"r²SCAN": 1.4, "HSE06": 1.4, "DD-PBE0": 1.4, "HISS": 1.1, "HSE06, relaxed": 1.5}, "range_in_decades": 0.4}, "400 °C": {"prefactor_THz": 28.0, "log10_of_the_rate_per_second": {"r²SCAN": 4.1, "HSE06": 4.1, "DD-PBE0": 4.1, "HISS": 3.9, "HSE06, relaxed": 4.2}, "range_in_decades": 0.3}}}, {"hop": "the vacancy moves", "saddles_on_the_way": 2, "film's_change": {"furthest_move": "O by 2.03 Å", "move_over_0.5_Å": "8 O", "bonds_broken": "4 In–O", "bonds_made": "5 In–O"}, "saddle": {"its_unstable_mode_moves_most": "O", "moving_O's_metals": "In at 2.00 Å (5 O), In at 2.07 Å (5 O), In at 2.29 Å (7 O)", "atoms_within_3.5_Å_of_the_moving_O_xyz": "O 0.00 0.00 0.00; In 1.76 0.50 0.81; In -1.72 0.62 -0.97; In 0.33 -2.08 -0.90; O -1.89 -1.49 -0.86; O 2.08 -1.60 0.21; O -0.69 1.61 -2.51; O -1.30 1.91 2.39; In 1.28 0.86 -2.96; In -1.65 -0.12 2.93; O 1.06 -1.27 -3.06; O 1.45 2.56 1.86", "imaginary_wavenumber_cm⁻¹": 101}, "end": {"metals_about_the_emptied_site": "In3"}, "end_over_the_start_eV": {"r²SCAN": 1.04, "HSE06": 1.08, "DD-PBE0": 1.08, "HISS": 1.19, "HSE06, relaxed": 1.06}, "barrier_eV": {"r²SCAN": 1.39, "HSE06": 1.37, "DD-PBE0": 1.37, "HISS": 1.43, "HSE06, relaxed": 1.35}, "barrier's_range_across_methods": {"eV": 0.08, "percent_of_their_mean": 6}, "zero-point_change_eV": 0.01, "rates": {"100 °C": {"prefactor_THz": 3.3, "log10_of_the_rate_per_second": {"r²SCAN": -6.3, "HSE06": -6.0, "DD-PBE0": -6.0, "HISS": -6.8, "HSE06, relaxed": -5.7}, "range_in_decades": 1.1}, "250 °C": {"prefactor_THz": 3.7, "log10_of_the_rate_per_second": {"r²SCAN": -0.9, "HSE06": -0.6, "DD-PBE0": -0.7, "HISS": -1.2, "HSE06, relaxed": -0.4}, "range_in_decades": 0.8}, "400 °C": {"prefactor_THz": 3.9, "log10_of_the_rate_per_second": {"r²SCAN": 2.2, "HSE06": 2.3, "DD-PBE0": 2.3, "HISS": 1.9, "HSE06, relaxed": 2.5}, "range_in_decades": 0.6}}}]}, {"charge": "0", "start": {"vacant_O_site_in_the_perfect_film": {"its_metals_(and_how_many_O_each_has)": "In at 2.01 Å (5 O), In at 2.10 Å (6 O), In at 2.15 Å (5 O), In at 2.59 Å (6 O)", "Bader_charge_e": -1.29, "electron's_potential_energy_over_the_mean_at_O_eV": -0.0}, "trapped_electrons": {"of_the_highest_filled_level": "In with 4 O has 24% (and gains 0.77 e), In with 5 O has 6% (and gains 0.20 e)", "closest_of_those_metals": "In–In at 3.11 Å, against 3.53 in the perfect film"}}, "search": "12 relaxations at neighbouring places, 11 NEBs and 13 saddles", "ionising": "It can give electrons to the conduction band. In r²SCAN the lowest such way found has its top 0.33 eV over the start. That is only an upper bound, and has no rate, since the band lies well over its true edge at this k-point.", "hops": "None with a converged saddle and its electrons trapped all the way was found within about 3.5 eV, which doesn't show that there is none.", "notes": ["The search went on past any minimum in which its electrons stayed on the same two metals, or in the same lone pair of a Sn, Sb or Ge, and counted that as its own site."]}], "note_on_the_runs": "A run of rough relaxations has up to four, with the time of all and the steps of the longest.", "run_times": ["rough r²SCAN relaxations of a search, in our DFT code, 6 runs (149 atoms): 266 to 967 s each on 4 vCPUs (AMD EPYC, Intel Xeon).", "rough r²SCAN bands, with their saddles and descents, in our DFT code, 30 runs (149 atoms): 302 to 2,672 s each on 4 vCPUs (AMD EPYC, Intel Xeon).", "r²SCAN saddle search and single point, in our DFT code, 4 runs (149 atoms): 163 to 431 s each on 8 vCPUs (AMD EPYC, Intel Xeon).", "single points in HSE06, DD-PBE0, HISS, with the search for lower states, in our DFT code, 6 runs (149 atoms): 541 to 1,751 s each on 16 vCPUs (AMD EPYC, Intel Xeon).", "HSE06 saddle search and single point, in our DFT code, 3 runs (149 atoms): 519 to 717 s each on 16 vCPUs (AMD EPYC).", "r²SCAN relaxation and single point, in our DFT code, 3 runs (149 atoms): 123 to 224 s each on 8 vCPUs (AMD EPYC, Intel Xeon).", "HSE06 relaxation and single point, in our DFT code, 3 runs (149 atoms): 390 to 1,088 s each on 16 vCPUs (AMD EPYC, Intel Xeon).", "the whole cell's rough r²SCAN force constants, by finite differences, in our DFT code, 4 runs (149 atoms): 135 to 216 s each on one H100.", "single point with r²SCAN, then the RPA, in our DFT code, 2 runs (149 atoms): 74 to 79 s each on one H100."]}